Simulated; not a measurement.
{"series": "Adsorption of the compounds MCl4 on Ru(0001), with a full layer of H in fcc hollows, beyond DFT", "what_changes": "the central atom M", "about": "These values are gathered from the members' own records, and the series may have further members that aren't given here. A pair of members is compared in the methods that have both. The methods disagree on it if two put it in opposite orders, each by more than any stated margin, and it's otherwise too close to tell if one is within that margin. Signs are counted likewise. A percentage is null where the mean size is within the margin. Agreement between methods doesn't show that they're right.", "quantities": [{"quantity": "adsorption energy, in eV", "methods_and_checks": ["Plane-wave PAW DFT, with one adsorbate in a periodic slab's cell. A learned potential proposed the poses, r²SCAN+rVV10 relaxed the best, and the other functionals took its lowest structure, which they relaxed again on metals and left as it was elsewhere, so another form may be lower in them. Each value is for the lowest structure found in which the adsorbate stays whole, counted from the clean slab and the free adsorbate, and is negative for binding. A member that reacted in every start, or in effect in its lowest structure, is missing. Reactions weren't searched for and no barrier was calculated, so a member with no remark on a lower product may be only metastable too. Members can also differ in their cell, as each one's coverage shows, and unlike surfaces in their slab's thickness and in how fully they're ended. The methods beyond DFT are single points on r²SCAN+rVV10's structures. The RPA takes the whole slab and PBEsol's orbitals, and rSE adds renormalised single excitations. A CCSD(T)-corrected value is RPA+rSE's on the slab, or failing that r²SCAN+rVV10's, plus CCSD(T)'s difference from it on a capped cluster."], "members": [{"member": "SiCl4", "note": "1.0 per nm²; no bond to the surface; in r²SCAN+rVV10 its class is unchecked against measurements; in RPA its class is unchecked against measurements", "RPA": -0.35, "r²SCAN+rVV10": -0.44, "rev-vdW-DF2": -0.37, "vdW-DF2": -0.37}, {"member": "TiCl4", "note": "1.0 per nm²; no bond to the surface; in r²SCAN+rVV10 its class is unchecked against measurements; in RPA its class is unchecked against measurements", "RPA": -0.4, "r²SCAN+rVV10": -0.49, "rev-vdW-DF2": -0.4, "vdW-DF2": -0.41}, {"member": "HfCl4", "note": "1.0 per nm²; no bond to the surface; in r²SCAN+rVV10 its class is unchecked against measurements; in RPA its class is unchecked against measurements", "RPA": -0.42, "r²SCAN+rVV10": -0.5, "rev-vdW-DF2": -0.41, "vdW-DF2": -0.41}], "agreement": {"margin": 0.05, "all methods": {"on_each_member's_sign": {"agree": 3, "disagree": 0}, "on_each_pair's_order": {"agree": 0, "disagree": 0, "too_close_to_tell": 3}}, "r²SCAN+rVV10 against RPA": {"on_each_member's_sign": {"agree": 3, "disagree": 0}, "on_each_pair's_order": {"agree": 1, "disagree": 0, "too_close_to_tell": 2}, "mean_difference": -0.0867, "mean_absolute_difference_as_percent_of_the_mean_size": 22.2, "mean_absolute_difference_in_changes_between_members_as_percent_of_their_mean_size": null}, "rev-vdW-DF2 against RPA": {"on_each_member's_sign": {"agree": 3, "disagree": 0}, "on_each_pair's_order": {"agree": 0, "disagree": 0, "too_close_to_tell": 3}, "mean_difference": -0.00333, "mean_absolute_difference_as_percent_of_the_mean_size": 2.6, "mean_absolute_difference_in_changes_between_members_as_percent_of_their_mean_size": null}, "vdW-DF2 against RPA": {"on_each_member's_sign": {"agree": 3, "disagree": 0}, "on_each_pair's_order": {"agree": 0, "disagree": 0, "too_close_to_tell": 3}, "mean_difference": -0.00667, "mean_absolute_difference_as_percent_of_the_mean_size": 3.4, "mean_absolute_difference_in_changes_between_members_as_percent_of_their_mean_size": null}}}]}